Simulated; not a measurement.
{"material": "P6₃mc AlN(10-10) on R-3m B₆P(0001)", "family": "junctions of semiconductors and insulators", "design": {"substrate": "B6P", "film": "AlN", "fit": 1}, "method": "One abrupt interface between two stoichiometric slabs in vacuum, at 0 K, with the film strained to the substrate. Indices are on the axes of each space group's standard setting. Each crystal was relaxed beforehand in r²SCAN+rVV10 in VASP. The learned potential PET-MAD ranked its faces and endings, and with D3 chose the arrangement, and but for magnetic metals and some other magnets set the film's thinning and inner displacements and each slab's far face, which DFT holds as they are. r²SCAN+rVV10 in our DFT code (PAW, 480 eV, dipole correction) relaxed up to 6 Å on each side of the interface, and the same atoms of each slab alone, for up to three pairs of endings. The values are those of the pair with the highest work of separation less the cost of its two cuts, which is the potential's less what the bare slabs gain in DFT. Band edges are those of the unstrained bulk crystals in HSE06, plus any spin–orbit shift from r²SCAN in VASP, lined up by the atoms' potentials in each slab's middle, and followed to the interface along any field there.", "check_against_measurements": {"summary": "The valence offsets were compared with published measurements on 103 pairs, whatever face was measured, and the conduction offsets on 40, many of them derived from measured gaps. They were 0.91 and 0.93 eV off (root mean square). Half of the valence offsets were within 0.38 eV, but 19 missed by over 1 eV, and the worst by 3.9 eV. Sorted afterwards, those with a face that is said to be made neutral by a partly filled plane, or with a warning of a field, did no better than predicting no change, and those with a gap of over 6 eV were about 1.2 eV off. The work and the dipole are unchecked. About a fifth of the library was added after this comparison: most of its magnets, ordered alloys and semimetals, every crystal of over 24 atoms, and those with Pr, Nd or a noble gas.", "properties": {"valence offset": {"bar": "missed, with a mean error in a change of 0.92 eV, against a bar of 0.35 and 1.76 for predicting no change", "least_change_taken_as_resolved": "0.95 eV"}, "conduction offset": {"bar": "missed, with a mean error in a change of 0.70 eV, against a bar of 0.35 and 1.42 for predicting no change", "least_change_taken_as_resolved": "0.95 eV"}}}, "warnings": ["Nothing tests how far the two crystals would react in time, or whether this interface could be grown. Other faces, endings or oxygen contents can give very different values."], "substrate": {"formula": "B6P", "space_group": "R-3m", "lattice_lengths_A": [5.972, 5.972, 11.814], "face": "(0001)", "cells_in_the_ending": 1, "outer_planes_before_relaxing": "B₃, P at 0.5 Å, B₃ at 1.1 Å, B₃ at 1.7 Å", "on_the_relaxed_bare_face": "each element's outermost atom lies at a depth of 0.0 Å for B and 0.2 Å for P", "hse06_gap_eV": 3.2, "r2scan_rvv10_gap_without_spin_orbit_coupling_eV": 2.64, "spin_orbit_coupling_included": false, "bare_ionisation_energy_eV": 6.99, "bare_electron_affinity_eV": 3.79}, "film": {"formula": "AlN", "space_group": "P6_3mc", "lattice_lengths_A": [3.102, 3.102, 4.972], "face": "(10-10)", "cells_in_the_ending": 1, "outer_planes_before_relaxing": "AlN, AlN at 0.9 Å, AlN at 2.7 Å", "on_the_relaxed_bare_face": "each element's outermost atom lies at a depth of 0.0 Å for N and 0.2 Å for Al", "note": "The lattice lengths are the unstrained crystal's, and the bare levels the strained film's.", "hse06_gap_eV": 5.64, "r2scan_rvv10_gap_without_spin_orbit_coupling_eV": 4.88, "spin_orbit_coupling_included": false, "bare_ionisation_energy_eV": 6.91, "bare_electron_affinity_eV": 1.27}, "fit": "2 cells of AlN(10-10) on 1 of B₆P(0001), with [1-213] along [11-20], in 30.9 Å² and 126 atoms; the film is strained by +4.0% and −3.7% in the plane and +0.2% along its normal", "values": {"valence_offset_eV": -1.36, "conduction_offset_eV": 1.08, "work_of_separation_J_per_m2": 4.14, "shortest_distance_across_A": 1.53, "interface_dipole_eV": -1.44, "alignment": "straddling (type I), with the lower conduction edge in B₆P and the higher valence edge in B₆P"}, "standard_errors": {}, "definitions": {"valence_offset_eV": "The film's valence edge less the substrate's.", "conduction_offset_eV": "The film's conduction edge less the substrate's.", "work_of_separation_J_per_m2": "The energy to part the interface into two relaxed slabs, with the film still strained.", "shortest_distance_across_A": "The shortest distance between an atom of the substrate and one of the film.", "interface_dipole_eV": "How far joining raises the film's levels against the substrate's, from where a common vacuum level puts them."}, "search": ["the learned potential PET-MAD, with D3's dispersion, relaxed 32 placings, and has a work of separation of 4.18 J/m² for this one", "B₆P ends, before relaxing and in one cell of its face, in B₃, P at 0.5 Å, B₃ at 1.1 Å, B₃ at 1.7 Å", "AlN ends, before relaxing and in one cell of its face, in AlN, AlN at 0.9 Å, AlN at 2.7 Å"], "other_endings": [], "bonding": "shortest distance across 1.53 Å (N–B, the film's atom first); contacts within 1.17 times their covalent radii and 0.7 Å of both atoms' shortest: N–B 6.5 per nm² at 1.53–1.59 Å, Al–B 3.2 per nm² at 2.17 Å, Al–P 3.2 per nm² at 2.43 Å", "structure": {"cell_A": [[5.972, 0.0, 0.0], [-2.986, 5.172, 0.0], [0.0, 0.0, 50.4]], "symbols": "B B B P B B B B B B P B B B B B B P B B B B B B P B B B B B B P B B B B B B P B B B B B B P B B B B B B P B B B B B B P B B B B B B P B B B Al N Al N Al N Al N Al N Al N Al N Al N Al N Al N Al N Al N Al N Al N Al N Al N Al N Al N Al N Al N Al N Al N Al N Al N Al N Al N Al N Al N", "substrate_atoms": 70, "positions_from_the_learned_potential_A": [[-0.0, 0.94, 6.78], [2.18, 4.71, 6.77], [-2.18, 4.71, 6.77], [2.98, 1.72, 6.93], [2.99, 3.47, 7.67], [1.47, 0.85, 7.67], [4.5, 0.85, 7.67], [-0.0, 1.65, 8.33], [1.56, 4.35, 8.33], [-1.56, 4.35, 8.33], [-0.0, 3.45, 8.88], [2.99, 4.09, 9.36], [0.93, 0.54, 9.37], [5.04, 0.54, 9.37], [2.99, 2.81, 10.53], [2.04, 1.18, 10.53], [3.93, 1.18, 10.53], [0.0, 3.45, 11.11], [2.99, 0.11, 11.58], [4.38, 2.53, 11.58], [1.59, 2.53, 11.58], [2.99, 3.33, 12.25], [1.59, 0.92, 12.25], [4.38, 0.92, 12.25], [0.0, -0.0, 12.76], [2.99, 0.64, 13.3], [3.92, 2.27, 13.3], [2.05, 2.27, 13.3], [0.0, 4.53, 14.46], [-0.94, 2.91, 14.46], [0.94, 2.91, 14.46], [0.0, -0.0, 15.0], [0.0, 1.84, 15.52], [1.39, 4.25, 15.52], [-1.39, 4.25, 15.52], [0.0, 5.06, 16.19], [-1.39, 2.64, 16.19], [1.39, 2.64, 16.19], [2.99, 1.72, 16.7], [0.0, 2.37, 17.24], [0.94, 3.99, 17.24], [-0.94, 3.99, 17.24], [0.0, 1.08, 18.4], [2.05, 4.63, 18.4], [-2.05, 4.63, 18.4], [2.99, 1.72, 18.94], [2.99, 3.56, 19.45], [1.39, 0.81, 19.45], [4.58, 0.81, 19.45], [0.0, 1.61, 20.13], [1.59, 4.37, 20.13], [-1.59, 4.37, 20.13], [-0.01, 3.44, 20.62], [3.0, 4.09, 21.17], [0.95, 0.55, 21.16], [5.03, 0.54, 21.18], [3.02, 2.81, 22.33], [2.06, 1.2, 22.3], [3.9, 1.18, 22.34], [-0.01, 3.43, 22.85], [2.93, 0.09, 23.36], [4.39, 2.5, 23.43], [1.61, 2.56, 23.33], [3.02, 3.36, 24.05], [1.52, 0.95, 23.97], [4.32, 0.86, 24.03], [5.94, 0.05, 24.52], [2.84, 0.58, 25.1], [3.78, 2.13, 25.17], [2.02, 2.31, 24.99], [-1.64, 3.84, 43.43], [2.82, 4.71, 43.63], [0.0, 1.16, 42.85], [4.3, 2.13, 42.79], [-0.79, 5.07, 40.95], [0.54, 0.85, 40.99], [0.73, 2.47, 40.09], [-0.95, 3.44, 40.08], [-1.52, 3.77, 38.3], [2.78, 4.73, 38.31], [-0.03, 1.18, 37.39], [4.27, 2.15, 37.38], [-0.78, 5.06, 35.61], [0.54, 0.85, 35.62], [0.72, 2.48, 34.7], [-0.95, 3.44, 34.69], [-1.52, 3.77, 32.92], [2.78, 4.73, 32.93], [-0.03, 1.18, 32.0], [4.27, 2.15, 31.99], [-0.77, 5.08, 30.22], [0.53, 0.83, 30.25], [0.69, 2.47, 29.37], [-0.95, 3.48, 29.24], [-1.49, 3.85, 27.43], [2.75, 4.62, 27.57], [-0.04, 1.08, 26.7], [4.37, 2.19, 26.57], [2.84, 1.25, 43.43], [1.32, 2.12, 43.63], [1.49, 3.75, 42.85], [-0.18, 4.72, 42.79], [3.69, 2.49, 40.95], [2.03, 3.44, 40.99], [2.22, 5.06, 40.09], [3.53, 0.85, 40.08], [2.96, 1.18, 38.3], [1.29, 2.15, 38.31], [1.46, 3.77, 37.39], [-0.21, 4.73, 37.38], [3.7, 2.48, 35.61], [2.03, 3.44, 35.62], [2.21, 5.06, 34.7], [3.53, 0.85, 34.69], [2.96, 1.18, 32.92], [1.29, 2.15, 32.93], [1.46, 3.77, 32.0], [-0.21, 4.73, 31.99], [3.71, 2.49, 30.22], [2.03, 3.42, 30.25], [2.21, 5.03, 29.34], [3.55, 0.86, 29.29], [2.98, 1.24, 27.56], [1.24, 2.06, 27.66], [1.43, 3.62, 26.6], [-0.13, 4.88, 26.42]], "relaxed_positions_A": [[-0.0, 0.94, 6.78], [2.18, 4.71, 6.77], [-2.18, 4.71, 6.77], [2.98, 1.72, 6.93], [2.99, 3.47, 7.67], [1.47, 0.85, 7.67], [4.5, 0.85, 7.67], [-0.0, 1.65, 8.33], [1.56, 4.35, 8.33], [-1.56, 4.35, 8.33], [-0.0, 3.45, 8.88], [2.99, 4.09, 9.36], [0.93, 0.54, 9.37], [5.04, 0.54, 9.37], [2.99, 2.81, 10.53], [2.04, 1.18, 10.53], [3.93, 1.18, 10.53], [0.0, 3.45, 11.11], [2.99, 0.11, 11.58], [4.38, 2.53, 11.58], [1.59, 2.53, 11.58], [2.99, 3.33, 12.25], [1.59, 0.92, 12.25], [4.38, 0.92, 12.25], [0.0, 0.0, 12.76], [2.99, 0.64, 13.3], [3.92, 2.27, 13.3], [2.05, 2.27, 13.3], [0.0, 4.53, 14.46], [-0.94, 2.91, 14.46], [0.94, 2.91, 14.46], [0.0, 0.0, 15.0], [0.0, 1.84, 15.52], [1.39, 4.25, 15.52], [-1.39, 4.25, 15.52], [0.0, 5.06, 16.19], [-1.39, 2.64, 16.19], [1.39, 2.64, 16.19], [2.99, 1.72, 16.7], [0.0, 2.37, 17.24], [0.94, 3.99, 17.24], [-0.94, 3.99, 17.24], [0.0, 1.08, 18.4], [2.05, 4.63, 18.4], [-2.05, 4.63, 18.4], [2.99, 1.72, 18.94], [2.99, 3.56, 19.45], [1.39, 0.81, 19.45], [4.58, 0.81, 19.45], [0.0, 1.61, 20.13], [1.59, 4.37, 20.13], [-1.59, 4.37, 20.13], [-0.0, 3.45, 20.63], [3.0, 4.09, 21.18], [0.94, 0.55, 21.17], [5.04, 0.54, 21.19], [3.02, 2.8, 22.34], [2.06, 1.19, 22.31], [3.91, 1.17, 22.35], [-0.01, 3.43, 22.87], [2.93, 0.08, 23.38], [4.39, 2.5, 23.45], [1.61, 2.55, 23.36], [3.01, 3.34, 24.08], [1.53, 0.93, 23.99], [4.32, 0.86, 24.07], [5.95, 0.03, 24.53], [2.86, 0.58, 25.12], [3.78, 2.13, 25.19], [2.01, 2.3, 25.03], [-1.63, 3.86, 43.49], [2.83, 4.73, 43.68], [0.01, 1.18, 42.9], [4.31, 2.15, 42.84], [-0.78, 5.09, 41.0], [0.55, 0.87, 41.04], [0.74, 2.49, 40.14], [-0.94, 3.46, 40.13], [-1.51, 3.79, 38.35], [2.79, 4.75, 38.36], [-0.02, 1.2, 37.44], [4.28, 2.17, 37.43], [-0.77, 5.08, 35.66], [0.55, 0.87, 35.67], [0.73, 2.5, 34.75], [-0.94, 3.46, 34.74], [-1.51, 3.79, 32.97], [2.79, 4.75, 32.98], [-0.02, 1.2, 32.06], [4.28, 2.17, 32.05], [-0.76, 5.09, 30.26], [0.54, 0.85, 30.3], [0.7, 2.48, 29.41], [-0.94, 3.5, 29.28], [-1.48, 3.87, 27.45], [2.75, 4.65, 27.61], [-0.02, 1.11, 26.71], [4.38, 2.22, 26.6], [2.84, 1.27, 43.49], [1.33, 2.14, 43.68], [1.5, 3.77, 42.9], [-0.17, 4.74, 42.84], [3.7, 2.5, 41.0], [2.04, 3.46, 41.04], [2.23, 5.08, 40.14], [3.54, 0.87, 40.13], [2.96, 1.2, 38.35], [1.3, 2.17, 38.36], [1.47, 3.79, 37.44], [-0.2, 4.75, 37.43], [3.71, 2.5, 35.66], [2.04, 3.46, 35.67], [2.22, 5.08, 34.75], [3.54, 0.87, 34.74], [2.96, 1.2, 32.97], [1.3, 2.17, 32.98], [1.47, 3.79, 32.06], [-0.2, 4.75, 32.05], [3.73, 2.51, 30.26], [2.04, 3.44, 30.3], [2.23, 5.04, 29.37], [3.56, 0.88, 29.33], [3.0, 1.27, 27.58], [1.26, 2.08, 27.71], [1.43, 3.64, 26.63], [-0.12, 4.9, 26.46]], "largest_force_eV_per_A": 0.075}, "run_times": ["structure search with the learned potential PET-MAD and D3 (126 atoms): 266 s on 16 vCPUs (AMD EPYC).", "r²SCAN+rVV10 potentials and edges of a bulk crystal in our DFT code, 2 runs (4 to 14 atoms): 3 to 4 s each on 16 vCPUs (AMD EPYC).", "HSE06 band edges of a bulk crystal in our DFT code, 2 runs (4 to 14 atoms): 8 s each on 16 vCPUs (AMD EPYC, Intel Xeon).", "r²SCAN+rVV10 relaxation of a slab in our DFT code, 3 runs (56 to 126 atoms): 86 to 182 s each on 16 vCPUs (Intel Xeon).", "r²SCAN+rVV10 single point of a slab in our DFT code, 3 runs (56 to 126 atoms): 17 to 46 s each on 16 vCPUs (Intel Xeon)."]}